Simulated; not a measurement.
{"series": "The slip by 1/6[1 1 -2] on (1 1 1), in the glide set in zinc-blende GaP, by free carriers", "what_changes": "the free carriers", "about": "These values are gathered from the members' own records, and the series may have further members that aren't given here. A pair of members is compared in the methods that have both. The methods disagree on it if two put it in opposite orders, each by more than any stated margin, and it's otherwise too close to tell if one is within that margin. Signs are counted likewise. A percentage is null where the mean size is within the margin. Agreement between methods doesn't show that they're right.", "quantities": [{"quantity": "the highest energy on the straight path, in mJ/m²", "methods_and_checks": [{"for": ["10×10²⁰ free electrons per cm³", "2×10²⁰ free electrons per cm³", "2×10²⁰ free holes per cm³", "10×10²⁰ free holes per cm³"], "about": "r²SCAN relaxed a member in the DFT code, with plane waves and PAW, and any other functional is a single point on that structure, scaled to its own volume but for HSE06 and TASK. The carriers have a uniform background of opposite charge in place of dopants, in the neutral crystal's lattice. The smearing weakens their binding, and a deep level can draw only on the carriers of this short cell. The energy of slip hasn't been checked against measurements. The effect of strain or of carriers hasn't been checked against measurements."}, {"for": ["none"], "about": "r²SCAN relaxed a member in the DFT code, with plane waves and PAW, and any other functional is a single point on that structure, scaled to its own volume but for HSE06 and TASK. The energy of slip hasn't been checked against measurements."}], "members": [{"member": "10×10²⁰ free electrons per cm³", "r2SCAN": 1391.0, "HSE06": 1405.0, "PBEsol": 1371.0, "LDA": 1439.0}, {"member": "2×10²⁰ free electrons per cm³", "r2SCAN": 1427.0, "HSE06": 1440.0, "PBEsol": 1404.0, "LDA": 1471.0}, {"member": "none", "r2SCAN": 1437.0, "HSE06": 1447.0, "PBEsol": 1412.0, "LDA": 1479.0}, {"member": "2×10²⁰ free holes per cm³", "r2SCAN": 1360.0, "HSE06": 1366.0, "PBEsol": 1338.0, "LDA": 1403.0}, {"member": "10×10²⁰ free holes per cm³", "r2SCAN": 1175.0, "HSE06": 1145.0, "PBEsol": 1159.0, "LDA": 1224.0}], "agreement": {"margin": 5.0, "all methods": {"on_each_member's_sign": {"agree": 5, "disagree": 0}, "on_each_pair's_order": {"agree": 10, "disagree": 0}}, "HSE06 against r2SCAN": {"on_each_member's_sign": {"agree": 5, "disagree": 0}, "on_each_pair's_order": {"agree": 10, "disagree": 0}, "mean_difference": 2.6, "mean_absolute_difference_as_percent_of_the_mean_size": 1.1, "mean_absolute_difference_in_changes_between_members_as_percent_of_their_mean_size": 16.1}, "PBEsol against r2SCAN": {"on_each_member's_sign": {"agree": 5, "disagree": 0}, "on_each_pair's_order": {"agree": 10, "disagree": 0}, "mean_difference": -21.2, "mean_absolute_difference_as_percent_of_the_mean_size": 1.6, "mean_absolute_difference_in_changes_between_members_as_percent_of_their_mean_size": 3.6}, "LDA against r2SCAN": {"on_each_member's_sign": {"agree": 5, "disagree": 0}, "on_each_pair's_order": {"agree": 10, "disagree": 0}, "mean_difference": 45.2, "mean_absolute_difference_as_percent_of_the_mean_size": 3.3, "mean_absolute_difference_in_changes_between_members_as_percent_of_their_mean_size": 3.2}}}]}